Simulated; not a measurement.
{"film": "amorphous In–Ga–Zn oxide (In:Ga:Zn = 2:1:3)", "defect": "an oxygen vacancy", "series": "Oxygen vacancies in amorphous In–Ga–Zn oxide (In:Ga:Zn = 2:1:3), from site to site", "method": "Plane-wave PAW DFT in our DFT code, at the one k-point (¼, ¼, ¼) and at the film's own fixed lattice. r²SCAN found the structures, with the middle of a smooth cutoff at 330 eV in the searches and then at 540 eV. HSE06, DD-PBE0 and HISS are single points at those structures, at 510 eV. DD-PBE0 has 1/ε∞ = 0.26 of exact exchange, by the film's calculated ε∞, and HISS is a double range-separated hybrid. An even number of electrons was relaxed without spin, and then tested for a lower magnetic state in r²SCAN, but in the hybrids only at saddles with a narrow gap. \"HSE06, relaxed\" is no single point, but has each structure converged again in HSE06. At each charge DFT relaxed starting structures about the site, and for a full shell that stayed there a learned potential proposed more. The lowest form at the site was taken, which needn't be the lowest in the cell. Where hops were searched, it then settled, step by step, into any lower minimum that it reaches with its electrons kept, either over less than 0.2 eV or, if that minimum is no hop away, by a way no higher than its lowest hop. Values are for the settled form unless they say otherwise. A vacancy lies at that O site of the perfect film which is left over when all O are matched to those by the least movement, so it can move while trapped electrons stay on some of the same metals. An ionised one often settles at another site, and its main level then includes that move. Annealing, which wasn't done, would let an ionised one find lower sites and the glass close up further about it, and so raise its levels. A hop moves an O or H by over 1.5 Å to another site, or changes what an H is bonded to. It keeps any trapped electrons at every minimum and saddle on its way, and in r²SCAN has a barrier back of at least 0.15 eV. Its barrier is r²SCAN's highest saddle over the start, with no zero-point energy or correction for images. Where it has several, those within 0.1 eV of that one were tested too, and some lower ones, as where its prefactor is large. Its rate adds the waiting time over any of them that lengthens the wait by a quarter or more in some method. An untested one may still be the slowest. A rate is along that one way, and counts no time in any minimum but the start. A hop's end may fall further. A single hop may be undone, so these aren't the activation energies of diffusion. Climbing-image nudged elastic bands (NEBs) ran towards the likeliest neighbouring minima. A saddle was sought at each hump, and any that converged was relaxed down both sides, until saddles, or NEBs with no hump, joined the two ends, or a few rounds had run. The lowest hops found are given, with each sort of end in turn. Rates are from harmonic transition-state theory with quantum modes and no thermal expansion, times Skodje and Truhlar's tunnelling factor for a parabolic barrier. A prefactor is one saddle's rate divided by exp(−barrier/kT), so it includes the zero-point energy, which the barrier leaves out. Every method's rate has r²SCAN's prefactor, in which any other mode within 15 cm⁻¹ of zero counts as 15. The modes are the whole cell's, at the lower cutoff. Structures and charges are r²SCAN's. In, Ga and Zn count as bonded to O within 2.65, 2.35 and 2.5 Å, and to H within 2.45, 2.2 and 2.25. A bond to O is broken or made if it passes that by 0.15 Å on both sides. Coordinates are in Å from the O, the vacant site, the H or the middle of two H.", "film's_making": "The film is modelled by 7 cubic, periodic and stoichiometric cells of 162 atoms, with no surface and no hydrogen of their own. A learned potential cooled each from a melt, at 10 K/ps from 1,900 to 700 K, at no pressure. 3 more of this film's cells were dropped for beginning to crystallise. r²SCAN relaxed the cells to zero pressure, though a cube keeps a shear stress of about 1 GPa, and aged them: it put a vacancy (neutral, and +2) or a proton at each O, or a hydride beside each metal atom, relaxed, undid that and relaxed again, and kept any form that was over 0.04 eV lower with no O–O or metal–metal bond. A wider search can still find lower ones. A sputtered or ALD film isn't made so, and its structure may differ.", "known_errors": "At 34 sites r²SCAN's search was repeated with twice the effort and another seed. Of their 50 lowest barriers, 37 stayed within 0.05 eV. The rest moved by a median of 24%, and three several-fold, mostly as the defect began in another form. At the full cutoff and with opposite finite differences, 12 hops' r²SCAN prefactors moved by 0.08 of a decade (root mean square; 20%), but the harmonic approximation itself wasn't tested. Converged again in cells eight times as large, in r²SCAN at the lower cutoff, 61 barriers moved by 0.10 eV (root mean square; 12% of their mean), and most where the defect rearranges the film widely. Nine more had saddles whose filled level lay over r²SCAN's conduction edge or within 0.3 eV of it, and at least four of those ionised. Even with their electrons kept at the defect, the nine fell by 25% on average (17% in HSE06 at those structures), and two by over 75%. At the same structures, 31 r²SCAN barriers differed in VASP by 0.05 eV (root mean square; 6%). Against the RPA at the same structures, 36 barriers of defects with H were on average 12% lower in r²SCAN, and 7 to 8% in HSE06 and DD-PBE0, while HISS's scattered by 12%. For 24 of bare vacancies, the root mean square difference was 5% in HSE06 and DD-PBE0, 10% in r²SCAN and 14% in HISS. ", "lab_check": "We found no measured barrier or rate that is known to be this defect's, so these values are unchecked. Models of films' anneals and transistors' drift that were built on like calculations have missed their tests against measurements.", "cell": {"atoms": "In24 Ga12 Zn36 O90", "side_Å": 12.69, "film's_density_g/cm³": 6.06}, "site": "cell 3, site 151 (In3), an O that was chosen at random, apart from its cell's others", "charges": [{"charge": "+2", "start": {"vacant_O_site_in_the_perfect_film,_which_isn't_the_chosen_one": {"its_metals_(and_how_many_O_each_has)": "Zn at 1.98 Å (4 O), In at 2.10 Å (6 O), In at 2.12 Å (5 O)", "Bader_charge_e": -1.27, "electron's_potential_energy_over_the_mean_at_O_eV": 0.59}}, "search": "20 relaxations at neighbouring places, 34 NEBs and 35 saddles, after pooling with another search in this cell", "hops": [{"hop": "the vacancy moves", "saddles_on_the_way": 1, "film's_change": {"furthest_move": "O by 2.41 Å", "move_over_0.5_Å": "4 O and 1 In", "bonds_broken": "2 In–O and 2 Zn–O", "bonds_made": "1 In–O and 3 Zn–O"}, "saddle": {"its_unstable_mode_moves_most": "O", "moving_O's_metals": "Zn at 1.93 Å (4 O), Zn at 2.07 Å (4 O), In at 2.07 Å (5 O)", "atoms_within_3.5_Å_of_the_moving_O_xyz": "O 0.00 0.00 0.00; Zn -0.34 1.30 -1.39; Zn 0.40 -1.47 -1.39; In 0.23 0.03 2.06; Zn 2.61 0.48 -0.22; O -0.07 -0.08 -2.79; O 2.29 -0.11 1.61; O 2.33 -1.36 -0.96; O -0.72 2.05 2.00; O -2.15 1.89 -1.04; O -0.34 -3.05 -0.40; Zn -2.28 2.31 0.90; Zn 2.75 -1.99 0.77", "imaginary_wavenumber_cm⁻¹": 101}, "end": {"metals_about_the_emptied_site": "In2Zn2"}, "end_over_the_start_eV": {"r²SCAN": 0.39, "HSE06": 0.5, "DD-PBE0": 0.52, "HISS": 0.73, "HSE06, relaxed": 0.48}, "barrier_eV": {"r²SCAN": 0.61, "HSE06": 0.62, "DD-PBE0": 0.64, "HISS": 0.73, "HSE06, relaxed": 0.61}, "barrier's_range_across_methods": {"eV": 0.13, "percent_of_their_mean": 20}, "zero-point_change_eV": -0.03, "rates": {"100 °C": {"prefactor_THz": 16.0, "log10_of_the_rate_per_second": {"r²SCAN": 5.0, "HSE06": 4.8, "DD-PBE0": 4.6, "HISS": 3.3, "HSE06, relaxed": 4.9}, "range_in_decades": 1.7}, "250 °C": {"prefactor_THz": 15.0, "log10_of_the_rate_per_second": {"r²SCAN": 7.3, "HSE06": 7.1, "DD-PBE0": 7.0, "HISS": 6.1, "HSE06, relaxed": 7.3}, "range_in_decades": 1.2}, "400 °C": {"prefactor_THz": 14.0, "log10_of_the_rate_per_second": {"r²SCAN": 8.6, "HSE06": 8.5, "DD-PBE0": 8.4, "HISS": 7.7, "HSE06, relaxed": 8.6}, "range_in_decades": 0.9}}, "notes": ["In HISS there is little or no barrier back, so the end wouldn't last."]}, {"hop": "the vacancy moves", "saddles_on_the_way": 1, "at_the_highest": "a rearrangement on the way", "film's_change": {"furthest_move": "O by 2.31 Å", "move_over_0.5_Å": "7 O, 5 Zn and 1 In", "bonds_broken": "2 In–O, 2 Ga–O and 6 Zn–O", "bonds_made": "3 In–O and 5 Zn–O"}, "saddle": {"its_unstable_mode_moves_most": "Zn", "moving_O's_metals": "Zn at 1.91 Å (4 O), Zn at 1.91 Å (4 O), Zn at 1.95 Å (4 O), Ga at 2.34 Å (5 O)", "atoms_within_3.5_Å_of_the_moving_O_xyz": "O 0.00 0.00 0.00; Zn -1.78 0.29 0.62; Zn 0.16 0.84 -1.71; Zn 1.50 0.30 1.22; Ga 0.57 -2.11 -0.82; O 1.24 -0.92 -2.19; O 1.52 -2.18 0.80; O -1.24 -2.50 -0.77; O -1.37 1.72 1.91; O -1.45 0.58 -2.66; O 3.18 0.33 0.16; O 0.87 -0.49 3.06; O 1.57 2.08 1.99; Ga 0.69 -2.29 2.46; In 0.13 3.27 1.09; O -3.04 -1.09 1.22", "imaginary_wavenumber_cm⁻¹": 42}, "end": {"metals_about_the_emptied_site": "In2Zn2"}, "end_over_the_start_eV": {"r²SCAN": 0.0, "HSE06": 0.03, "DD-PBE0": 0.03, "HISS": -0.08, "HSE06, relaxed": 0.02}, "barrier_eV": {"r²SCAN": 0.71, "HSE06": 0.73, "DD-PBE0": 0.74, "HISS": 0.77, "HSE06, relaxed": 0.73}, "barrier's_range_across_methods": {"eV": 0.05, "percent_of_their_mean": 7}, "zero-point_change_eV": -0.01, "rates": {"100 °C": {"prefactor_THz": 39.0, "log10_of_the_rate_per_second": {"r²SCAN": 4.0, "HSE06": 3.7, "DD-PBE0": 3.6, "HISS": 3.3, "HSE06, relaxed": 3.7}, "range_in_decades": 0.7}, "250 °C": {"prefactor_THz": 41.0, "log10_of_the_rate_per_second": {"r²SCAN": 6.8, "HSE06": 6.6, "DD-PBE0": 6.5, "HISS": 6.2, "HSE06, relaxed": 6.6}, "range_in_decades": 0.5}, "400 °C": {"prefactor_THz": 42.0, "log10_of_the_rate_per_second": {"r²SCAN": 8.3, "HSE06": 8.1, "DD-PBE0": 8.1, "HISS": 7.9, "HSE06, relaxed": 8.1}, "range_in_decades": 0.4}}}, {"hop": "the vacancy moves", "saddles_on_the_way": 1, "film's_change": {"furthest_move": "O by 2.27 Å", "move_over_0.5_Å": "1 O, 3 Zn and 1 In", "bonds_broken": "2 In–O and 4 Zn–O", "bonds_made": "2 In–O and 4 Zn–O"}, "saddle": {"its_unstable_mode_moves_most": "O", "moving_O's_metals": "Zn at 1.95 Å (4 O), Zn at 2.12 Å (4 O), In at 2.41 Å (6 O)", "atoms_within_3.5_Å_of_the_moving_O_xyz": "O 0.00 0.00 0.00; Zn -0.86 -0.84 1.54; Zn 0.20 2.11 -0.08; In -1.40 0.51 -1.89; In 0.02 -2.48 -0.98; In 2.43 0.11 1.27; O 0.33 1.89 -1.98; O 1.45 2.08 1.31; O -1.62 -1.56 -1.85; O -0.46 -2.85 1.02; O -2.80 -0.67 1.31; Zn 2.20 1.34 -2.21; O 3.20 1.20 -0.51; O -3.33 0.45 -0.96", "imaginary_wavenumber_cm⁻¹": 89}, "end": {"metals_about_the_emptied_site": "In2Zn2"}, "end_over_the_start_eV": {"r²SCAN": 0.5, "HSE06": 0.6, "DD-PBE0": 0.6, "HISS": 0.7, "HSE06, relaxed": 0.6}, "barrier_eV": {"r²SCAN": 0.91, "HSE06": 1.02, "DD-PBE0": 1.04, "HISS": 1.19, "HSE06, relaxed": 1.02}, "barrier's_range_across_methods": {"eV": 0.28, "percent_of_their_mean": 27}, "zero-point_change_eV": -0.04, "rates": {"100 °C": {"prefactor_THz": 22.0, "log10_of_the_rate_per_second": {"r²SCAN": 1.1, "HSE06": -0.5, "DD-PBE0": -0.7, "HISS": -2.7, "HSE06, relaxed": -0.5}, "range_in_decades": 3.8}, "250 °C": {"prefactor_THz": 20.0, "log10_of_the_rate_per_second": {"r²SCAN": 4.6, "HSE06": 3.4, "DD-PBE0": 3.3, "HISS": 1.9, "HSE06, relaxed": 3.5}, "range_in_decades": 2.7}, "400 °C": {"prefactor_THz": 19.0, "log10_of_the_rate_per_second": {"r²SCAN": 6.5, "HSE06": 5.6, "DD-PBE0": 5.5, "HISS": 4.4, "HSE06, relaxed": 5.6}, "range_in_decades": 2.1}}}]}, {"charge": "0", "start": {"vacant_O_site_in_the_perfect_film": {"its_metals_(and_how_many_O_each_has)": "In at 2.10 Å (6 O), In at 2.16 Å (5 O), In at 2.23 Å (6 O)", "Bader_charge_e": -1.28, "electron's_potential_energy_over_the_mean_at_O_eV": 0.11}, "trapped_electrons": {"of_the_highest_filled_level": "In with 5 O has 20% (and gains 0.62 e), In with 4 O has 15% (and gains 0.44 e)", "closest_of_those_metals": "In–In at 3.18 Å, against 3.63 in the perfect film"}}, "search": "14 relaxations at neighbouring places, 11 NEBs and 13 saddles", "ionising": "It can give electrons to the conduction band. In r²SCAN the lowest such way found has its top 0.32 eV over the start. That is only an upper bound, and has no rate, since the band lies well over its true edge at this k-point. That way is lower than any hop that was found at this charge, so in r²SCAN it would probably ionise first.", "hops": [{"hop": "the vacancy moves", "saddles_on_the_way": 1, "film's_change": {"furthest_move": "O by 3.29 Å", "move_over_0.5_Å": "1 O", "bonds_broken": "3 Zn–O", "bonds_made": "2 In–O"}, "saddle": {"its_unstable_mode_moves_most": "O", "moving_O's_metals": "Zn at 1.86 Å (4 O), Ga at 1.94 Å (5 O), In at 2.06 Å (4 O)", "atoms_within_3.5_Å_of_the_moving_O_xyz": "O 0.00 0.00 0.00; Zn -0.91 -0.08 1.62; Ga -0.90 -1.49 -0.85; In 1.99 -0.23 -0.45; O -2.37 -0.57 0.22; O 0.72 -1.41 -1.99; Zn 0.58 2.28 1.42; O 2.09 1.84 0.19; O -1.69 1.87 1.40; Ga -2.77 1.21 -0.37; O -1.06 -3.06 0.17; O -1.79 -1.27 -2.48; Zn 2.68 -1.06 1.98", "imaginary_wavenumber_cm⁻¹": 75}, "end": {"trapped_electrons": {"of_the_highest_filled_level": "Zn with 3 O has 15% (and gains 0.47 e), Zn with 3 O has 12% (and gains 0.37 e), In with 4 O has 8% (and gains 0.38 e)", "closest_of_those_metals": "Zn–Zn at 2.78 Å, against 3.33 in the perfect film"}, "metals_about_the_emptied_site": "InZn2"}, "end_over_the_start_eV": {"r²SCAN": -0.43, "HSE06": -0.35, "DD-PBE0": -0.36, "HISS": -0.33, "HSE06, relaxed": -0.36}, "barrier_eV": {"r²SCAN": 2.22, "HSE06": 2.51, "DD-PBE0": 2.58, "HISS": 2.84, "HSE06, relaxed": 2.54}, "barrier's_range_across_methods": {"eV": 0.61, "percent_of_their_mean": 24}, "zero-point_change_eV": -0.01, "rates": {"100 °C": {"prefactor_THz": 4.0, "log10_of_the_rate_per_second": {"DD-PBE0": -22.2}}, "250 °C": {"prefactor_THz": 3.9, "log10_of_the_rate_per_second": {"DD-PBE0": -12.3}}, "400 °C": {"prefactor_THz": 3.9, "log10_of_the_rate_per_second": {"DD-PBE0": -6.7}}}, "notes": ["At the saddle, in r²SCAN, HSE06, HISS and relaxed HSE06, the highest filled level lies over the conduction edge or within 0.3 eV of it, so in a larger cell the band may take its electrons."]}]}], "note_on_the_runs": "A run of rough relaxations has up to four, with the time of all and the steps of the longest.", "run_times": ["rough r²SCAN relaxations of a search, in our DFT code, 11 runs (161 atoms): 172 to 824 s each on 4 vCPUs (AMD EPYC, Intel Xeon).", "rough r²SCAN bands, with their saddles and descents, in our DFT code, 33 runs (161 atoms): 83 to 2,377 s each on 8 vCPUs (AMD EPYC, Intel Xeon).", "rough r²SCAN bands, with their saddles and descents, in our DFT code, 12 runs (161 atoms): 228 to 3,396 s each on 4 vCPUs (AMD EPYC, Intel Xeon).", "a rough r²SCAN saddle and its descents, in our DFT code (161 atoms): 383 s on 4 vCPUs (AMD EPYC 9755).", "r²SCAN saddle search and single point, in our DFT code, 5 runs (161 atoms): 197 to 676 s each on 8 vCPUs (AMD EPYC, AMD EPYC 9755, Intel Xeon).", "single points in HSE06, DD-PBE0, HISS, with the search for lower states, in our DFT code, 8 runs (161 atoms): 37 to 153 s each on one H100.", "HSE06 saddle search and single point, in our DFT code, 4 runs (161 atoms): 32 to 42 s each on one H100.", "r²SCAN relaxation and single point, in our DFT code, 4 runs (161 atoms): 266 to 343 s each on 8 vCPUs (AMD EPYC 9755, Intel Xeon).", "HSE06 relaxation and single point, in our DFT code, 4 runs (161 atoms): 22 to 29 s each on one H100.", "the whole cell's rough r²SCAN force constants, by finite differences, in our DFT code, 6 runs (161 atoms): 155 to 200 s each on one H100."]}